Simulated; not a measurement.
{"material": "Fm-3m ScAs(100) on Pnnm InS(100)", "family": "metals on semiconductors and insulators", "design": {"substrate": "InS", "film": "ScAs", "fit": 1}, "method": "One abrupt interface between two stoichiometric slabs in vacuum, at 0 K, with the film strained to the substrate. Indices are on the axes of each space group's standard setting. Each crystal was relaxed beforehand in r²SCAN+rVV10 in VASP. The learned potential PET-MAD ranked its faces and endings, and with D3 chose the arrangement, and but for magnetic metals and some other magnets set the film's thinning and inner displacements and each slab's far face, which DFT holds as they are. r²SCAN+rVV10 in our DFT code (PAW, 480 eV, dipole correction) relaxed up to 6 Å on each side of the interface, and the same atoms of each slab alone, for up to three pairs of endings. The values are those of the pair with the highest work of separation less the cost of its two cuts, which is the potential's less what the bare slabs gain in DFT. Band edges are those of the unstrained bulk crystals in HSE06, plus any spin–orbit shift from r²SCAN in VASP, lined up by the atoms' potentials in each slab's middle, and followed to the interface along any field there.", "check_against_measurements": {"summary": "The barriers were compared with published measurements on 249 pairs, whatever face was measured and with a pair's two barriers related by its measured gap, and were 0.45 eV off for electrons and 0.53 for holes (root mean square), with the largest misses on wide gaps. Their differences between two substrates under one metal beat predicting none, though for electrons only narrowly without the gaps of over 5 eV, but those between two metals on one substrate didn't: they were 0.44 eV off against 0.38, though 70% of those measured at 0.2 eV or more had the right sign. The works were compared with those of 62 pairs, mostly from liquid drops on ceramics or glass and then raised by 28% (the median by which the solid metals' calculated surface energies exceed their liquids' measured surface tensions), and were 0.76 J/m² too high on average, most of all on nitrides, SiC and diamond, and their differences were worse than predicting none (1.04 against 0.54 J/m²). The dipole is unchecked. Where two metals' barriers were calculated to differ by 0.65 eV or more, the measured difference was typically a third of that, so a ranking of metals is the calculation's, and may not hold in real contacts. The 25 electron barriers that were calculated at 0.6 eV or less, with 1.5 eV or more for holes, were 0.5 eV too low on average. About a fifth of the library was added after this comparison: most of its magnets, ordered alloys and semimetals, every crystal of over 24 atoms, and those with Pr, Nd or a noble gas. Eleven electron barriers with those metals, seven of them Cr's, were then 0.77 eV off, or 0.43 without Cr on BN, which was 2.2 eV too low. Three more were stopped unfinished.", "properties": {"electron barrier": {"bar": "missed, with an error in a change of substrate of 0.63 eV, against a bar of 0.40 and 1.31 for predicting no change", "least_change_taken_as_resolved": "0.65 eV"}, "hole barrier": {"bar": "missed, with an error in a change of substrate of 0.80 eV, against a bar of 0.40 and 1.71 for predicting no change", "least_change_taken_as_resolved": "0.8 eV"}}, "failed": {"a barrier's change between two metals on one substrate": "an error of 0.44 eV, against a bar of 0.40 and 0.38 for predicting no change", "work of separation": "an error in a change of 1.04 J/m², against a bar of 0.45 and 0.54 for predicting no change"}}, "known_limit": "Against measurements of liquid metals on crystals with a gap, this method's works of separation did worse than predicting no change. They are those of ideal, clean faces, and can be many times the measured ones, above all on diamond, SiC and nitrides.", "warnings": ["Nothing tests how far the two crystals would react in time, or whether this interface could be grown. Other faces, endings or oxygen contents can give very different values."], "caution": "Some of these results are doubtful; see the notes after them.", "substrate": {"formula": "InS", "space_group": "Pnnm", "lattice_lengths_A": [4.488, 10.7, 3.954], "face": "(100)", "cells_in_the_ending": 1, "outer_planes_before_relaxing": "S, In at 1.6 Å, S at 2.2 Å, In at 2.7 Å (the cut goes through a plane of S₂, and leaves it partly filled, with S)", "on_the_relaxed_bare_face": "each element's outermost atom lies at a depth of 0.0 Å for S and 1.3 Å for In", "hse06_gap_eV": 1.89, "r2scan_rvv10_gap_without_spin_orbit_coupling_eV": 1.48, "spin_orbit_coupling_included": true, "bare_ionisation_energy_eV": 7.29, "bare_electron_affinity_eV": 5.41}, "film": {"formula": "ScAs", "space_group": "Fm-3m", "lattice_lengths_A": [5.47, 5.47, 5.47], "face": "(100)", "cells_in_the_ending": 1, "outer_planes_before_relaxing": "ScAs, ScAs at 2.7 Å", "on_the_relaxed_bare_face": "each element's outermost atom lies at a depth of 0.0 Å for As and 0.2 Å for Sc", "note": "The lattice lengths are the unstrained crystal's, and the bare levels the strained film's.", "bare_work_function_eV": 4.36}, "fit": "9 cells of ScAs(100) on 3 of InS(100), with [011] along [01-1], in 126.9 Å² and 210 atoms; the film is strained by −1.1% and −4.7% in the plane and +1.3% along its normal", "values": {"electron_barrier_eV": -0.15, "hole_barrier_eV": 2.04, "work_of_separation_J_per_m2": 0.31, "shortest_distance_across_A": 2.68, "interface_dipole_eV": -0.89}, "standard_errors": {"electron_barrier_eV": 0.2, "hole_barrier_eV": 0.2, "interface_dipole_eV": 0.2}, "definitions": {"electron_barrier_eV": "The substrate's conduction edge less the Fermi level.", "hole_barrier_eV": "The Fermi level less the substrate's valence edge.", "work_of_separation_J_per_m2": "The energy to part the interface into two relaxed slabs, with the film still strained.", "shortest_distance_across_A": "The shortest distance between an atom of the substrate and one of the film.", "interface_dipole_eV": "How far joining raises the film's levels against the substrate's, from where a common vacuum level puts them.", "standard_errors": "Rough allowances for tied endings, a field in a slab, charge in r²SCAN's bands or a semimetal's gap on the k-mesh. They aren't statistical, and leave out the method's own error."}, "search": ["the learned potential PET-MAD, with D3's dispersion, relaxed 32 placings, and has a work of separation of 0.41 J/m² for this one", "InS ends, before relaxing and in one cell of its face, in S, In at 1.6 Å, S at 2.2 Å, In at 2.7 Å (the cut goes through a plane of S₂, and leaves it partly filled, with S)", "ScAs ends, before relaxing and in one cell of its face, in ScAs, ScAs at 2.7 Å"], "other_endings": [], "bonding": "shortest distance across 2.68 Å (Sc–S, the film's atom first); contacts within 1.17 times their covalent radii and 0.7 Å of both atoms' shortest: Sc–S 3.2 per nm² at 2.68–3.16 Å", "structure": {"cell_A": [[3.954, 10.7, 0.0], [-11.863, 0.0, 0.0], [0.0, 0.0, 51.84]], "symbols": "S In S In In S S In In S S In In S S In In S S In In S S In In S S In In S S In In S S In In S In S S In S In In S S In In S S In In S S In In S S In In S S In In S S In In S S In In S S In In S In S S In S In In S S In In S S In In S S In In S S In In S S In In S S In In S S In In S S In In S In S Sc As Sc As Sc As Sc As Sc As Sc As Sc As Sc As Sc As Sc As Sc As Sc As Sc As Sc As Sc As Sc As Sc As Sc As Sc As Sc As Sc As Sc As Sc As Sc As Sc As Sc As Sc As Sc As Sc As Sc As Sc As Sc As Sc As Sc As Sc As Sc As Sc As Sc As Sc As Sc As Sc As Sc As Sc As Sc As Sc As", "substrate_atoms": 120, "positions_from_the_learned_potential_A": [[-7.9, 6.6, 6.53], [-5.93, 6.92, 7.86], [-5.93, 9.19, 9.01], [-5.94, 4.71, 9.72], [-7.91, 9.35, 10.57], [-7.91, 3.4, 10.73], [-7.9, 6.92, 11.39], [-7.91, 1.15, 11.86], [-5.93, 6.64, 13.0], [-5.93, 1.64, 13.43], [-5.93, 9.06, 13.6], [-5.93, 4.07, 14.07], [-7.91, 9.42, 15.19], [-7.91, 3.71, 15.67], [-7.91, 6.99, 15.84], [-7.91, 1.28, 16.31], [-5.93, 6.62, 17.44], [-5.93, 1.64, 17.91], [-5.93, 9.06, 18.08], [-5.93, 4.07, 18.56], [-7.91, 9.42, 19.68], [-7.91, 3.71, 20.16], [-7.91, 6.99, 20.33], [-7.91, 1.28, 20.8], [-5.93, 6.62, 21.93], [-5.93, 1.64, 22.4], [-5.93, 9.06, 22.57], [-5.93, 4.07, 23.05], [-7.91, 9.42, 24.17], [-7.91, 3.76, 24.66], [-7.9, 7.04, 24.97], [-7.91, 1.32, 25.22], [-5.92, 6.46, 26.47], [-5.93, 1.52, 26.87], [-5.91, 8.45, 28.09], [-5.94, 3.95, 27.7], [-7.88, 9.98, 28.43], [-7.9, 3.82, 29.33], [-7.89, 1.46, 30.17], [-5.93, 0.76, 31.47], [-3.95, 6.6, 6.53], [-1.97, 6.92, 7.86], [-1.97, 9.19, 9.01], [-1.98, 4.71, 9.72], [-3.95, 9.35, 10.57], [-3.96, 3.4, 10.73], [-3.95, 6.92, 11.39], [-3.96, 1.15, 11.86], [-1.97, 6.64, 13.0], [-1.98, 1.64, 13.43], [-1.98, 9.06, 13.6], [-1.98, 4.07, 14.07], [-3.95, 9.42, 15.19], [-3.95, 3.71, 15.67], [-3.95, 6.99, 15.84], [-3.95, 1.28, 16.31], [-1.98, 6.62, 17.44], [-1.98, 1.64, 17.91], [-1.98, 9.06, 18.08], [-1.98, 4.07, 18.56], [-3.95, 9.42, 19.68], [-3.95, 3.71, 20.16], [-3.95, 6.99, 20.33], [-3.95, 1.28, 20.8], [-1.98, 6.62, 21.93], [-1.98, 1.64, 22.4], [-1.98, 9.06, 22.57], [-1.98, 4.07, 23.05], [-3.95, 9.42, 24.17], [-3.95, 3.76, 24.66], [-3.94, 7.05, 24.99], [-3.96, 1.33, 25.21], [-1.96, 6.48, 26.49], [-1.99, 1.51, 26.86], [-1.93, 8.55, 28.0], [-2.0, 3.95, 27.72], [-3.94, 10.02, 28.39], [-3.99, 3.8, 29.33], [-3.9, 1.48, 30.27], [-1.93, 1.4, 31.76], [0.0, 6.6, 6.53], [1.98, 6.92, 7.86], [1.98, 9.19, 9.01], [-9.89, 4.71, 9.72], [0.0, 9.35, 10.57], [-0.01, 3.4, 10.73], [0.01, 6.92, 11.39], [-0.0, 1.15, 11.86], [1.98, 6.64, 13.0], [-9.89, 1.64, 13.43], [1.98, 9.06, 13.6], [-9.89, 4.07, 14.07], [-0.0, 9.42, 15.19], [-0.0, 3.71, 15.67], [-0.0, 6.99, 15.84], [-0.0, 1.28, 16.31], [1.98, 6.62, 17.44], [-9.89, 1.64, 17.91], [1.98, 9.06, 18.08], [-9.89, 4.07, 18.56], [-0.0, 9.42, 19.68], [-0.0, 3.71, 20.16], [-0.0, 6.99, 20.33], [-0.0, 1.28, 20.8], [1.98, 6.62, 21.93], [-9.89, 1.64, 22.4], [1.98, 9.06, 22.57], [-9.89, 4.07, 23.05], [-0.0, 9.42, 24.17], [-0.0, 3.76, 24.66], [0.01, 7.04, 24.98], [-0.01, 1.32, 25.21], [1.99, 6.45, 26.47], [-9.89, 1.51, 26.87], [2.01, 8.46, 28.06], [-9.9, 3.94, 27.73], [0.08, 10.04, 28.44], [-0.02, 3.79, 29.31], [-0.02, 1.44, 30.2], [-9.87, 1.25, 31.58], [-9.63, 1.87, 45.11], [-0.18, 0.68, 45.31], [-0.18, 0.68, 42.46], [-9.63, 1.87, 42.44], [-9.63, 1.87, 39.7], [-0.18, 0.68, 39.7], [-0.18, 0.69, 36.97], [-9.63, 1.87, 36.93], [-9.64, 1.86, 34.09], [-0.14, 0.65, 34.31], [-1.29, 3.06, 45.11], [-3.7, 1.87, 45.31], [-3.7, 1.87, 42.46], [-1.28, 3.06, 42.44], [-1.28, 3.05, 39.7], [-3.7, 1.87, 39.7], [-3.7, 1.86, 36.97], [-1.29, 3.06, 36.91], [-1.33, 2.99, 34.09], [-3.77, 1.9, 34.29], [-4.8, 4.25, 45.11], [-7.21, 3.06, 45.31], [-7.21, 3.06, 42.46], [-4.8, 4.25, 42.44], [-4.8, 4.24, 39.7], [-7.21, 3.05, 39.7], [-7.23, 3.04, 36.9], [-4.81, 4.25, 36.97], [-4.82, 4.26, 34.3], [-7.23, 3.09, 34.11], [-7.0, 9.0, 45.11], [2.45, 7.81, 45.31], [2.45, 7.81, 42.46], [-7.0, 9.0, 42.44], [-6.99, 9.0, 39.7], [2.45, 7.81, 39.7], [2.45, 7.82, 36.91], [-6.99, 8.99, 36.98], [-6.98, 9.0, 34.3], [2.45, 7.84, 34.06], [1.35, 10.19, 45.11], [-1.06, 9.0, 45.31], [-1.06, 9.0, 42.46], [1.35, 10.19, 42.44], [1.35, 10.19, 39.7], [-1.06, 9.0, 39.7], [-1.06, 9.02, 36.9], [1.35, 10.19, 36.93], [1.38, 10.25, 34.15], [-1.03, 9.0, 34.1], [-6.12, 0.68, 45.11], [-4.58, 10.19, 45.31], [-4.58, 10.19, 42.46], [-6.12, 0.68, 42.44], [-6.12, 0.68, 39.7], [-4.58, 10.19, 39.7], [-4.56, 10.2, 36.93], [-6.12, 0.68, 36.93], [-6.12, 0.69, 34.06], [-4.55, 10.15, 34.19], [-8.32, 5.44, 45.11], [1.13, 4.25, 45.31], [1.14, 4.25, 42.46], [-8.31, 5.43, 42.44], [-8.31, 5.43, 39.7], [1.13, 4.24, 39.7], [1.12, 4.23, 36.89], [-8.33, 5.44, 36.94], [-8.34, 5.45, 34.25], [1.1, 4.25, 34.07], [0.03, 6.63, 45.11], [-2.38, 5.44, 45.31], [-2.38, 5.44, 42.46], [0.03, 6.62, 42.44], [0.04, 6.62, 39.7], [-2.38, 5.43, 39.7], [-2.38, 5.42, 36.91], [0.03, 6.62, 36.95], [0.03, 6.63, 34.27], [-2.38, 5.41, 34.07], [-3.48, 7.82, 45.11], [-5.9, 6.62, 45.31], [-5.89, 6.62, 42.46], [-3.48, 7.81, 42.44], [-3.48, 7.81, 39.7], [-5.9, 6.62, 39.7], [-5.9, 6.62, 36.92], [-3.47, 7.8, 36.96], [-3.46, 7.8, 34.29], [-5.9, 6.63, 34.09]], "relaxed_positions_A": [[-7.9, 6.6, 6.53], [-5.93, 6.92, 7.86], [-5.93, 9.19, 9.01], [-5.94, 4.71, 9.72], [-7.91, 9.35, 10.57], [-7.91, 3.4, 10.73], [-7.9, 6.92, 11.39], [-7.91, 1.15, 11.86], [-5.93, 6.64, 13.0], [-5.93, 1.64, 13.43], [-5.93, 9.06, 13.6], [-5.93, 4.07, 14.07], [-7.91, 9.42, 15.19], [-7.91, 3.71, 15.67], [-7.91, 6.99, 15.84], [-7.91, 1.28, 16.31], [-5.93, 6.62, 17.44], [-5.93, 1.64, 17.91], [-5.93, 9.06, 18.08], [-5.93, 4.07, 18.56], [-7.91, 9.42, 19.68], [-7.91, 3.71, 20.16], [-7.91, 6.99, 20.33], [-7.91, 1.28, 20.8], [-5.93, 6.62, 21.93], [-5.93, 1.64, 22.4], [-5.93, 9.06, 22.57], [-5.93, 4.07, 23.05], [-7.91, 9.42, 24.17], [-7.91, 3.73, 24.65], [-7.9, 7.03, 24.94], [-7.91, 1.31, 25.25], [-5.93, 6.47, 26.45], [-5.93, 1.56, 26.88], [-5.9, 8.46, 28.01], [-5.93, 3.97, 27.7], [-7.87, 9.92, 28.55], [-7.89, 3.86, 29.3], [-7.9, 1.53, 30.24], [-5.93, 0.73, 31.46], [-3.95, 6.6, 6.53], [-1.97, 6.92, 7.86], [-1.97, 9.19, 9.01], [-1.98, 4.71, 9.72], [-3.95, 9.35, 10.57], [-3.96, 3.4, 10.73], [-3.95, 6.92, 11.39], [-3.96, 1.15, 11.86], [-1.97, 6.64, 13.0], [-1.98, 1.64, 13.43], [-1.98, 9.06, 13.6], [-1.98, 4.07, 14.07], [-3.95, 9.42, 15.19], [-3.95, 3.71, 15.67], [-3.95, 6.99, 15.84], [-3.95, 1.28, 16.31], [-1.98, 6.62, 17.44], [-1.98, 1.64, 17.91], [-1.98, 9.06, 18.08], [-1.98, 4.07, 18.56], [-3.95, 9.42, 19.68], [-3.95, 3.71, 20.16], [-3.95, 6.99, 20.33], [-3.95, 1.28, 20.8], [-1.98, 6.62, 21.93], [-1.98, 1.64, 22.4], [-1.98, 9.06, 22.57], [-1.98, 4.07, 23.05], [-3.95, 9.42, 24.17], [-3.95, 3.74, 24.65], [-3.95, 7.03, 24.95], [-3.96, 1.31, 25.25], [-1.97, 6.49, 26.48], [-1.99, 1.55, 26.88], [-1.93, 8.66, 27.79], [-1.99, 3.97, 27.74], [-3.94, 10.0, 28.52], [-3.99, 3.86, 29.32], [-3.91, 1.55, 30.33], [-1.94, 1.4, 31.78], [0.0, 6.6, 6.53], [1.98, 6.92, 7.86], [1.98, 9.19, 9.01], [-9.89, 4.71, 9.72], [0.0, 9.35, 10.57], [-0.01, 3.4, 10.73], [0.01, 6.92, 11.39], [-0.0, 1.15, 11.86], [1.98, 6.64, 13.0], [-9.89, 1.64, 13.43], [1.98, 9.06, 13.6], [-9.89, 4.07, 14.07], [0.0, 9.42, 15.19], [0.0, 3.71, 15.67], [0.0, 6.99, 15.84], [0.0, 1.28, 16.31], [1.98, 6.62, 17.44], [-9.89, 1.64, 17.91], [1.98, 9.06, 18.08], [-9.89, 4.07, 18.56], [0.0, 9.42, 19.68], [0.0, 3.71, 20.16], [0.0, 6.99, 20.33], [0.0, 1.28, 20.8], [1.98, 6.62, 21.93], [-9.89, 1.64, 22.4], [1.98, 9.06, 22.57], [-9.89, 4.07, 23.05], [0.0, 9.42, 24.17], [-0.0, 3.74, 24.65], [0.01, 7.02, 24.95], [-0.01, 1.31, 25.25], [1.99, 6.45, 26.46], [-9.89, 1.54, 26.87], [2.0, 8.49, 27.96], [-9.89, 3.95, 27.72], [0.08, 10.03, 28.56], [-0.0, 3.84, 29.29], [-0.03, 1.49, 30.23], [-9.88, 1.18, 31.58], [-9.64, 1.87, 45.11], [-0.19, 0.68, 45.32], [-0.19, 0.68, 42.47], [-9.64, 1.87, 42.44], [-9.63, 1.87, 39.7], [-0.19, 0.68, 39.7], [-0.18, 0.69, 36.96], [-9.63, 1.87, 36.94], [-9.63, 1.86, 34.16], [-0.15, 0.65, 34.26], [-1.29, 3.06, 45.11], [-3.7, 1.87, 45.32], [-3.7, 1.87, 42.47], [-1.29, 3.06, 42.44], [-1.29, 3.06, 39.7], [-3.7, 1.87, 39.7], [-3.71, 1.86, 36.96], [-1.29, 3.06, 36.94], [-1.31, 3.02, 34.19], [-3.76, 1.89, 34.25], [-4.8, 4.25, 45.11], [-7.22, 3.06, 45.32], [-7.22, 3.06, 42.47], [-4.8, 4.25, 42.44], [-4.8, 4.24, 39.7], [-7.22, 3.06, 39.7], [-7.23, 3.05, 36.91], [-4.8, 4.25, 36.98], [-4.82, 4.27, 34.32], [-7.22, 3.09, 34.09], [-7.0, 9.01, 45.11], [2.45, 7.81, 45.32], [2.45, 7.81, 42.47], [-7.0, 9.0, 42.44], [-7.0, 9.0, 39.7], [2.45, 7.81, 39.7], [2.45, 7.82, 36.92], [-7.0, 9.0, 36.99], [-6.98, 8.99, 34.33], [2.45, 7.83, 34.06], [1.35, 10.19, 45.11], [-1.07, 9.0, 45.32], [-1.06, 9.0, 42.47], [1.35, 10.19, 42.44], [1.35, 10.19, 39.7], [-1.07, 9.0, 39.7], [-1.06, 9.01, 36.91], [1.35, 10.19, 36.95], [1.37, 10.22, 34.23], [-1.05, 8.99, 34.09], [-6.12, 0.68, 45.11], [-4.58, 10.19, 45.32], [-4.58, 10.19, 42.47], [-6.12, 0.68, 42.44], [-6.12, 0.68, 39.7], [-4.58, 10.19, 39.7], [-4.57, 10.2, 36.93], [-6.12, 0.68, 36.94], [-6.13, 0.69, 34.15], [-4.56, 10.15, 34.16], [-8.32, 5.44, 45.11], [1.13, 4.25, 45.32], [1.13, 4.25, 42.47], [-8.32, 5.44, 42.44], [-8.32, 5.43, 39.7], [1.13, 4.24, 39.7], [1.13, 4.23, 36.9], [-8.32, 5.44, 36.96], [-8.33, 5.45, 34.28], [1.11, 4.25, 34.06], [0.03, 6.63, 45.11], [-2.38, 5.44, 45.32], [-2.38, 5.44, 42.47], [0.03, 6.62, 42.44], [0.03, 6.62, 39.7], [-2.38, 5.43, 39.7], [-2.38, 5.43, 36.92], [0.03, 6.62, 36.96], [0.03, 6.62, 34.28], [-2.39, 5.42, 34.06], [-3.49, 7.82, 45.11], [-5.9, 6.63, 45.32], [-5.9, 6.63, 42.47], [-3.48, 7.81, 42.44], [-3.48, 7.81, 39.7], [-5.9, 6.62, 39.7], [-5.9, 6.62, 36.93], [-3.48, 7.81, 36.97], [-3.47, 7.8, 34.3], [-5.9, 6.63, 34.09]], "largest_force_eV_per_A": 0.03}, "notes_on_the_results": {"warnings": ["InS's bare levels, and so the dipole, are those of its partly filled plane, and may be far from a real surface's. So may the line-up, where the crystals hardly bond.", "The Fermi level has reached r²SCAN's own conduction band, whose carriers hold it back, so the barriers are less sure. The edges are read just behind the relaxed atoms.", "A negative barrier's size isn't reliable, since the edges were corrected after the charge had settled, and the k-mesh misses the band's extremum. It means that there is little or no barrier, and that the other is about the gap.", "ScAs has few states at its Fermi level, which its faces, strain or doping can therefore move, and it's calculated without spin–orbit coupling."]}, "run_times": ["structure search with the learned potential PET-MAD and D3 (210 atoms): 281 s on 16 vCPUs (AMD EPYC).", "r²SCAN+rVV10 potentials and edges of a bulk crystal in our DFT code (8 atoms): 10 s on 16 vCPUs (Intel Xeon).", "HSE06 band edges of a bulk crystal in our DFT code (8 atoms): 8 s on 16 vCPUs (AMD EPYC).", "r²SCAN+rVV10 relaxation of a slab in our DFT code, 3 runs (90 to 210 atoms): 54 to 909 s each on 16 vCPUs (Intel Xeon).", "r²SCAN+rVV10 single point of a slab in our DFT code, 2 runs (120 to 210 atoms): 136 to 517 s each on 60 vCPUs (Intel Xeon).", "r²SCAN+rVV10 single point of a slab in our DFT code (90 atoms): 180 s on 16 vCPUs (Intel Xeon)."]}